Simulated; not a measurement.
{"formula": "RhPt3Sb4", "space_group": "P2/m", "property": "orbital make-up of the electronic states", "method": {"name": "r²SCAN, with Löwdin's projections of the states", "program": "our DFT code", "known_error": "In our tests on 61 crystals, our DFT code and VASP agreed within 0.05 eV on a centre and 1 point on a share nine times in ten, but another choice of orbitals often changes a share by 10 to 60% of itself, and typically moves a centre by 0.1 eV, or by 0.3 for an early metal's d and 0.7 for a metal's p."}, "notes": ["Our DFT code projects the states on free atoms' orbitals, made orthogonal by Löwdin's method, and our own script averages over energy, so counts and shares are approximate.", "A shell's centre is the mean energy of the middle 80% of its filled states, over all its element's atoms, and its marks are the means around their 10% and 90% points. Its count includes its share of the bonds, so a formally empty shell has one too.", "Energies are from the Fermi level, and states are counted down to −12 eV, or −17 for Sb 5s and Sb 5p. A shell may have gaps between its marks, so its centre is a mean and needn't be a level. Weight in a distant band can pull a mark far out, and the centre too.", "Densities of states are of both spins, and are converged to about 5%, except beside narrow peaks and in dips. Those at the Fermi level are averaged over about 0.1 eV, so beside a steep edge they take in its tail.", "The rest of the states lies in shells that aren't named, such as most elements' outer s, or in no orbital, as between the atoms. Most metals' empty p shells aren't projected on, so their neighbours' counts and shares take in part of that weight.", "These states are calculated without spin–orbit coupling, which would split Pt 5d and Sb 5p."], "structure": {"cell": {"a": 5.532, "b": 4.125, "c": 7.151, "beta": 90.15}, "sites": [["Rh", "1a", 0, 0, 0], ["Pt", "1d", 0.5, 0, 0], ["Pt", "1f", 0, 0.5, 0.5], ["Pt", "1h", 0.5, 0.5, 0.5], ["Sb", "2m", 0.2472, 0, 0.3286], ["Sb", "2n", 0.243, 0.5, 0.838]], "relaxed_in": "r²SCAN", "starting_structure": "a guess, made by putting other elements into another crystal's structure, and relaxing or resizing it with learned potentials"}, "values": {"filled_shells": {"Rh 4d": {"electrons_per_atom": 8.5, "centre_eV": -2.79, "lower_mark_eV": -5.3, "upper_mark_eV": -1.1}, "Pt 5d": {"electrons_per_atom": 9.0, "centre_eV": -3.99, "lower_mark_eV": -6.1, "upper_mark_eV": -1.9}, "Sb 5s": {"electrons_per_atom": 1.7, "centre_eV": -10.0, "lower_mark_eV": -11.8, "upper_mark_eV": -3.3}, "Sb 5p": {"electrons_per_atom": 3.2, "centre_eV": -4.25, "lower_mark_eV": -7.0, "upper_mark_eV": -0.9}}, "states_at_the_fermi_level_per_eV_per_atom": 0.41, "mean_states_per_eV_per_atom_in_ranges_from_the_fermi_level": {"−1.5 to 0 eV": 0.48, "−0.3 to 0 eV": 0.45, "0 to 0.3 eV": 0.4, "0 to 1.5 eV": 0.43}, "shares_at_the_fermi_level_percent": {"Sb 5p": 42, "Pt 5d": 25, "Rh 4d": 15, "Sb 5s": 10, "the rest": 7}, "states_at_the_fermi_level_per_eV_per_atom_of_its_element": {"Rh 4d": 0.5, "Pt 5d": 0.28, "Sb 5s": 0.084, "Sb 5p": 0.35}}, "ground_state": {"method": "r²SCAN", "program": "our DFT code", "energy_above_hull_meV_per_atom": 10, "magnetic_order": "none"}, "notes_on_the_results": {"notes": ["Within 1.5 eV of the Fermi level the density of states, per eV and atom and averaged over about 0.1 eV, is highest (0.59) at the lower end of that range. Within 1.5 eV of the Fermi level it is lowest (0.31) at +1.15 eV."]}, "run_times": {"this_property": ["Our DFT code, r²SCAN single point with density of states (8 atoms, 315 k-points, 1,728-point k-mesh for the density of states): 33 s on 16 vCPUs (AMD EPYC)."]}}